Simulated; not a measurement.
{"reaction": "MoO2(acac)2 + SiHCl3 → MoO2(SiCl3)(acac) + Hacac", "what": "Silylation in the gas: the SiCl3 of SiHCl3 takes the place of acac on Mo, and that leaves with its H.", "abbreviations": {"Hacac": "acetylacetone (enol), C5H8O2", "acac": "acetylacetonate, C5H7O2"}, "about": "One reaction of two uncharged molecules in the gas. The first is a precursor for atomic layer or chemical vapour deposition, a fragment of one or the product of its earlier exchanges, and the other a co-reactant, etchant, by-product or radical that it may meet. Such reactions run where doses overlap, and are only analogues of those on a surface. The reaction was listed by rule, so the same pair may react faster in another way, and its molecules may never have been made. Each is taken as a monomer, though some, such as BH3 and many of Al's, dimerise. Formulas show which atoms are joined, and no multiple bonds.", "method": {"program": "PySCF 2.15.1, in Gaussian basis sets with density fitting. Elements beyond Kr have scalar-relativistic core potentials, and lighter ones no relativity.", "search": "The learned potential OrbMol-v2 searched each molecule's shapes, conformers and spins. It sought the path from random guesses with the bonds half made, and by drawing the free molecules together, and followed each saddle down on both sides. Isomers of one complex are taken to interconvert freely.", "structures": "The lowest few forms of each molecule and the lowest path's saddles were relaxed in ωB97X-D3(BJ), in def2-TZVP with def2-SVP on C and H. So were that path's intermediates, and the reactants' complex and the deepest one where the potential binds them by over 34 kJ/mol, in one whole spin. That functional also gave the harmonic vibrations (by finite differences), the dipoles, the Mayer bond orders and the Hirshfeld charges, whose free atoms are spherical, spin-restricted Hartree–Fock ones.", "energies": "Single points on those structures in def2-TZVPD, with no counterpoise correction. ωB97M-V is the main method, and each molecule has the spin that is lowest in it. Open shells are unrestricted, and so is a singlet saddle, pair's complex or molecule with a partly filled d shell, where ωB97X-D3(BJ) finds that lower. Those states were tested for stability only in that functional, from which the others start. The d⁰ molecules of Cr, Ru and Os were tested too, unless a doubt says otherwise, but are taken as open shells only where all four functionals prefer that by 8 kJ/mol or more, since exact exchange favours it. Other singlet molecules are restricted and untested. r²SCAN has no exact exchange, and usually puts barriers too low. Spin–orbit coupling is left out, but for the levels of free O, OH and halogen atoms, which are from separate first-order PBE0 runs in our DFT code.", "thermal_terms": "Ideal gases at 1 bar, of rigid rotors with unscaled harmonic vibrations, each in one conformer. The entropy of modes under about 100 cm⁻¹ is damped by Grimme's formula. All the methods share these terms.", "rates": "Transition-state theory from the free reactants over each saddle, with Eckart's tunnelling. That is in series with their meeting, as hard spheres 5 Å across, and with the products' parting, by detailed balance with such a meeting (or for a single product, with its falling apart at kT/h). They're forward rates, in the limit of high pressure, with any complex in a steady state. An error of 10 kJ/mol changes one eightfold at 300 °C. The shared entropies' error can be tenfold too, and isn't in the spread."}, "known_errors": ["Against measurements on small molecules, ωB97M-V missed three of our five marks. Its reaction enthalpies are off by 7 kJ/mol on average (8%) in 27 cases with no transition metal, which passed, and by 20 (24%) in 14 with one, which missed. Its 16 rates of abstraction are off threefold on average, which passed. Its 12 other rates are off twentyfold, and their changes between like cases by 106%, which missed. The worst are its only two of transition metals: Ti(NMe2)4 with NH3 is ten million times too slow, for no known reason, and Fe(CO)4 with H2, which changes spin, 20,000 times too fast. Its 20 activation energies are off by 7 kJ/mol (42%), which missed. In that order CCSD(T), which lacks that Ti case, is off by 6%, 16%, elevenfold, eightfold and 21%. Four more cases have no calculated rate. Nearly all the rates are of silanes and germanes, and none is of Mo, W, Ru, Rh or Ir, nor of an exchange between centres, a silylation, an addition to an oxo or a transfer of O.", "In 47 random cases with a rate, most of them small, a separate search from other random starts gave one over ten times higher in 1 (2%), by 300,000 times, and over ten times lower in 2.", "DFT refines only the potential's lowest saddle for a stage, unless that fails. "], "molecules": {"MoO2(acac)2": {"spin": "singlet", "reacting_bonds": ["Mo–O 2.00 Å, order 0.58; summed over that group's 2 donor atoms, 0.95"], "charges_e": ["Mo +0.93"], "dipole_D": 7.13, "symmetry_number": 2}, "SiHCl3": {"spin": "singlet", "reacting_bonds": ["H–Si 1.47 Å, order 0.94"], "dipole_D": 0.83, "symmetry_number": 3}, "MoO2(SiCl3)(acac)": {"spin": "singlet", "reacting_bonds": ["Mo–Si 2.53 Å, order 0.89"], "charges_e": ["Mo +0.81"], "dipole_D": 8.78, "symmetry_number": 1}, "Hacac": {"spin": "singlet", "reacting_bonds": ["H–O 1.01 Å, order 0.86"], "dipole_D": 3.23, "symmetry_number": 1}}, "reaction_enthalpy_at_298_K_kJ_mol": {"ωB97M-V": 80.8, "PW6B95-D3(BJ)": 77.3, "PBE0-D3(BJ)": 65.2, "r²SCAN-D4": 95.0, "range": "29.8 kJ/mol, 37% of their mean size", "signs": "agree"}, "of_which_zero_point_kJ_mol": 4.5, "reaction_entropy_at_298_K_J_mol_K": 31.6, "ωB97M-V_reaction_free_energy_at_1_bar_kJ_mol": {"100 °C": 69.4, "200 °C": 66.9, "300 °C": 64.5, "400 °C": 62.3}, "paths": [{"whole_spin": "singlet", "tries": 184, "path": "The lowest that one search found. A lower one may exist.", "another_search": "Those tries were in two searches, of which the other gave a path that DFT didn't confirm whole.", "stages": [{"saddle_between": "the reactants' complex and the products' complex, by descents in DFT", "imaginary_mode_cm-1": "1461i", "enthalpy_over_the_free_reactants_at_298_K_kJ_mol": {"ωB97M-V": 204.6, "PW6B95-D3(BJ)": 190.0, "PBE0-D3(BJ)": 177.5, "r²SCAN-D4": 181.0, "range": "27.1 kJ/mol, 14% of their mean size", "signs": "agree"}, "of_which_zero_point_kJ_mol": -5.3, "entropy_at_298_K_J_mol_K": -174.7, "parting": ["Mo–O 2.04 Å, order 0.48; summed over that group's 2 donor atoms, 0.56", "H–Si 1.79 Å, order 0.43"], "forming": ["Mo–Si 2.87 Å, order 0.45", "H–O 1.26 Å, order 0.34"], "other_bonds_between_the_two": ["Mo–H 2.16 Å, order 0.19"], "charge_on_the_first_reactants_atoms_e": 0.11, "structure_Å": "Mo 0.00 0.00 0.00; C 1.86 -1.95 -3.59; H 1.33 -1.27 -4.27; H 1.85 -2.96 -4.00; H 2.90 -1.59 -3.51; C 1.20 -1.87 -2.24; O 1.27 -0.76 -1.64; C 0.57 -3.01 -1.67; H 0.55 -3.94 -2.24; C 0.14 -3.01 -0.36; C -0.34 -4.27 0.31; H 0.27 -4.47 1.20; H -1.38 -4.12 0.65; H -0.30 -5.14 -0.37; O 0.13 -1.97 0.42; C 2.59 3.10 -3.19; H 2.38 2.46 -4.06; H 2.01 4.03 -3.31; H 3.66 3.33 -3.15; C 2.10 2.41 -1.95; O 0.91 1.97 -2.01; C 2.95 2.31 -0.82; H 3.88 2.88 -0.87; C 2.83 1.45 0.27; C 3.91 1.42 1.32; H 4.27 0.39 1.44; H 3.46 1.72 2.28; H 4.75 2.08 1.08; O 1.88 0.63 0.49; O -1.26 0.07 -1.09; O -0.71 0.24 1.49; Cl -0.14 4.58 -0.51; Si -0.48 2.79 0.47; H 0.34 1.95 -0.88; Cl 0.46 3.03 2.28; Cl -2.49 2.73 0.76"}], "lowest_complexes_found": [{"what": "the reactants' complex", "enthalpy_over_the_free_reactants_at_298_K_kJ_mol": {"ωB97M-V": -27.1, "PW6B95-D3(BJ)": -28.9, "PBE0-D3(BJ)": -27.2, "r²SCAN-D4": -23.3, "range": "5.6 kJ/mol, 21% of their mean size", "signs": "agree"}, "entropy_at_298_K_J_mol_K": -168.6, "parting": ["Mo–O 2.00 Å, order 0.58; summed over that group's 2 donor atoms, 0.96", "H–Si 1.46 Å, order 0.95"], "forming": ["Mo–Si 4.34 Å, order 0.00", "H–O 2.61 Å, order 0.00"], "charge_on_the_first_reactants_atoms_e": 0.02}]}], "rates": {"caution": "Some of these results are doubtful; see the notes after them.", "°C": [100, 200, 300, 400], "log10_rate_constant_cm3_per_molecule_and_s": {"ωB97M-V": [-43.6, -37.8, -34.0, -31.3], "PW6B95-D3(BJ)": [-41.5, -36.2, -32.7, -30.1], "PBE0-D3(BJ)": [-39.8, -34.8, -31.5, -29.2], "r²SCAN-D4": [-40.3, -35.2, -31.8, -29.4], "range": [3.8, 3.0, 2.5, 2.1]}, "ωB97M-V_log10_chance_per_collision": [-33.9, -28.2, -24.4, -21.7], "ωB97M-V_limited_at_300_°C_by": "a saddle", "ωB97M-V_tunnelling_factor_at_the_highest_saddle": [6.1, 2.7, 1.9, 1.6], "notes_on_the_results": {"caution": ["The other search's path has no rate, and may lie lower, so the real rate may be far higher than the one given."]}}, "doubts": ["Some of these results are doubtful; see the notes after them."], "notes_on_the_results": {"doubts": ["In ωB97X-D3(BJ) MoO2(SiCl3)(acac) has a singlet form at least 70 kJ/mol lower, in which a new Si–O bond has formed, so it may not last.", "Only one of the two searches found the lowest saddle on the potential, which isn't the one here, and it found no other near it. So this pair's saddles are easily missed, and a far lower one may exist.", "The other search's path has no rate, and may lie lower, so the real rate may be far higher than the one given."]}, "run_times": ["search over shapes, conformers and spins, with the learned potential OrbMol-v2 (31 atoms): 189 s on 16 vCPUs (AMD EPYC).", "ωB97X-D3(BJ) relaxations and vibrations, and single points in four functionals, in PySCF (31 atoms): 3,719 s on 32 vCPUs (AMD EPYC).", "search over shapes, conformers and spins, with the learned potential OrbMol-v2, 3 runs (5 to 21 atoms): 15 to 78 s each on 4 vCPUs (AMD EPYC).", "ωB97X-D3(BJ) relaxations and vibrations, and single points in four functionals, in PySCF, 2 runs (5 to 15 atoms): 83 to 399 s each on 8 vCPUs (AMD EPYC, Intel Xeon).", "ωB97X-D3(BJ) relaxations and vibrations, and single points in four functionals, in PySCF (21 atoms): 4,536 s on 16 vCPUs (AMD EPYC).", "search for a reaction's path, with the learned potential OrbMol-v2, 2 runs (36 atoms): 2,202 to 2,279 s each on 16 vCPUs (AMD EPYC).", "ωB97X-D3(BJ) saddle search and vibrations, and single points in four functionals, in PySCF, 2 runs (36 atoms): 30,961 to 43,530 s each on 32 vCPUs (AMD EPYC).", "ωB97X-D3(BJ) relaxation of a complex, its vibrations, and single points in four functionals, in PySCF, 2 runs (36 atoms): 19,365 to 22,380 s each on 32 vCPUs (AMD EPYC)."]}